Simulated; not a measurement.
{"series": "Local modes of Al_i in wurtzite AlN, by charge", "what_changes": "the charge", "about": "These values are gathered from the members' own records, and the series may have further members that aren't given here. A pair of members is compared in the methods that have both. The methods disagree on it if two put it in opposite orders, each by more than any stated margin, and it's otherwise too close to tell if one is within that margin. Signs are counted likewise. A percentage is null where the mean size is within the margin. Agreement between methods doesn't show that they're right.", "quantities": [{"quantity": "the harmonic wavenumber of the highest local vibrational mode of the defect's light atoms and their neighbours, in cm⁻¹", "methods_and_checks": ["Plane-wave PAW DFT in VASP, by finite displacements, in cells of 64 to 224 sites. Each method relaxes the defect itself, on one fixed lattice. A mode counts as local only outside the host's phonon bands, so a defect with none may still vibrate faster than one whose mode lies in a gap between them. Another method's value is for the mode that is highest in r²SCAN, though it may not be that method's own highest. It's r²SCAN's value times their ratio, which may be from a smaller cell or fewer k-points. A small v is a vacancy. For modes of heavier atoms, r²SCAN passed a check against 45 measured lines in semiconductors, with none in an oxide. It found no mode for one. Its harmonic values of the rest were 2.0% off on average and 9% at worst, and its changes between defects in one host were 8% off, with the right sign in 269 of the 270 that were over 3%. HSE06 was about 2% off, and PBEsol and RPBE 3 to 4% too low."], "members": [{"member": "-1", "note": "In r²SCAN no such mode was found. Its form may be metastable in r²SCAN. Its structure changed much as it was relaxed."}, {"member": "0", "note": "In r²SCAN no such mode was found."}, {"member": "+1", "note": "In r²SCAN it lies 2% above the host's phonon bands, but so near them that the longest longitudinal optical waves, which the cell lacks, may reach it. It's mostly a motion of the atoms about the light ones.", "r²SCAN": 913.0, "HSE06": 907.0, "PBEsol": 880.0, "RPBE": 892.0}, {"member": "+3", "note": "In r²SCAN it lies 3% above the host's phonon bands, but so near them that the longest longitudinal optical waves, which the cell lacks, may reach it. It's mostly a motion of the atoms about the light ones.", "r²SCAN": 924.0, "HSE06": 923.0, "PBEsol": 905.0, "RPBE": 911.0}], "agreement": {"margin": 10.0, "all methods": {"on_each_member's_sign": {"agree": 2, "disagree": 0}, "on_each_pair's_order": {"agree": 1, "disagree": 0}}, "HSE06 against r²SCAN": {"on_each_member's_sign": {"agree": 2, "disagree": 0}, "on_each_pair's_order": {"agree": 1, "disagree": 0}, "mean_difference": -3.5, "mean_absolute_difference_as_percent_of_the_mean_size": 0.4, "mean_absolute_difference_in_changes_between_members_as_percent_of_their_mean_size": 45.5}, "PBEsol against r²SCAN": {"on_each_member's_sign": {"agree": 2, "disagree": 0}, "on_each_pair's_order": {"agree": 1, "disagree": 0}, "mean_difference": -26.0, "mean_absolute_difference_as_percent_of_the_mean_size": 2.8, "mean_absolute_difference_in_changes_between_members_as_percent_of_their_mean_size": 127.3}, "RPBE against r²SCAN": {"on_each_member's_sign": {"agree": 2, "disagree": 0}, "on_each_pair's_order": {"agree": 1, "disagree": 0}, "mean_difference": -17.0, "mean_absolute_difference_as_percent_of_the_mean_size": 1.9, "mean_absolute_difference_in_changes_between_members_as_percent_of_their_mean_size": 72.7}}}]}